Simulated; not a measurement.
{"reaction": "NbF5 + H2O2 → Nb(OOH)F4 + HF", "what": "Protolysis in the gas: the OOH of H2O2 takes the place of F on Nb, and that leaves with its H.", "about": "One reaction of two uncharged molecules in the gas. The first is a precursor for atomic layer or chemical vapour deposition, a fragment of one or the product of its earlier exchanges, and the other a co-reactant, etchant, by-product or radical that it may meet. Such reactions run where doses overlap, and are only analogues of those on a surface. The reaction was listed by rule, so the same pair may react faster in another way, and its molecules may never have been made. Each is taken as a monomer, though some, such as BH3 and many of Al's, dimerise. Formulas show which atoms are joined, and no multiple bonds.", "method": {"program": "PySCF 2.15.1, in Gaussian basis sets with density fitting. Elements beyond Kr have scalar-relativistic core potentials, and lighter ones no relativity.", "search": "The learned potential OrbMol-v2 searched each molecule's shapes, conformers and spins. It sought the path from random guesses with the bonds half made, and by drawing the free molecules together, and followed each saddle down on both sides. Isomers of one complex are taken to interconvert freely.", "structures": "The lowest few forms of each molecule and the lowest path's saddles were relaxed in ωB97X-D3(BJ), in def2-TZVP with def2-SVP on C and H. So were that path's intermediates, and the reactants' complex and the deepest one where the potential binds them by over 34 kJ/mol, in one whole spin. That functional also gave the harmonic vibrations (by finite differences), the dipoles, the Mayer bond orders and the Hirshfeld charges, whose free atoms are spherical, spin-restricted Hartree–Fock ones.", "energies": "Single points on those structures in def2-TZVPD, with no counterpoise correction. ωB97M-V is the main method, and each molecule has the spin that is lowest in it. Open shells are unrestricted, and so is a singlet saddle, pair's complex or molecule with a partly filled d shell, where ωB97X-D3(BJ) finds that lower. Those states were tested for stability only in that functional, from which the others start. The d⁰ molecules of Cr, Ru and Os were tested too, unless a doubt says otherwise, but are taken as open shells only where all four functionals prefer that by 8 kJ/mol or more, since exact exchange favours it. Other singlet molecules are restricted and untested. r²SCAN has no exact exchange, and usually puts barriers too low. Spin–orbit coupling is left out, but for the levels of free O, OH and halogen atoms, which are from separate first-order PBE0 runs in our DFT code.", "CCSD(T)": "On restricted Hartree–Fock orbitals with a frozen core, in def2-TZVPP, plus MP2's change on going to def2-QZVPP. It isn't extrapolated to a complete basis. Transition metals' outer s and p shells, and the d shells of Ga to Br and In to I, are correlated in these valence bases with no counterpoise correction, which overbinds their saddles and complexes (by up to 26 kJ/mol, or 39%, in a few tests in MP2).", "thermal_terms": "Ideal gases at 1 bar, of rigid rotors with unscaled harmonic vibrations, each in one conformer. The entropy of modes under about 100 cm⁻¹ is damped by Grimme's formula. All the methods share these terms.", "rates": "Transition-state theory from the free reactants over each saddle, with Eckart's tunnelling. That is in series with their meeting, as hard spheres 5 Å across, and with the products' parting, by detailed balance with such a meeting (or for a single product, with its falling apart at kT/h). They're forward rates, in the limit of high pressure, with any complex in a steady state. An error of 10 kJ/mol changes one eightfold at 300 °C. The shared entropies' error can be tenfold too, and isn't in the spread."}, "known_errors": ["Against measurements on small molecules, ωB97M-V missed three of our five marks. Its reaction enthalpies are off by 7 kJ/mol on average (8%) in 27 cases with no transition metal, which passed, and by 20 (24%) in 14 with one, which missed. Its 16 rates of abstraction are off threefold on average, which passed. Its 12 other rates are off twentyfold, and their changes between like cases by 106%, which missed. The worst are its only two of transition metals: Ti(NMe2)4 with NH3 is ten million times too slow, for no known reason, and Fe(CO)4 with H2, which changes spin, 20,000 times too fast. Its 20 activation energies are off by 7 kJ/mol (42%), which missed. In that order CCSD(T), which lacks that Ti case, is off by 6%, 16%, elevenfold, eightfold and 21%. Four more cases have no calculated rate. Nearly all the rates are of silanes and germanes, and none is of Mo, W, Ru, Rh or Ir, nor of an exchange between centres, a silylation, an addition to an oxo or a transfer of O.", "In 47 random cases with a rate, most of them small, a separate search from other random starts gave one over ten times higher in 1 (2%), by 300,000 times, and over ten times lower in 2.", "DFT refines only the potential's lowest saddle for a stage, unless that fails. "], "molecules": {"NbF5": {"spin": "singlet", "reacting_bonds": ["Nb–F 1.87 Å, order 0.93"], "charges_e": ["Nb +1.16"], "dipole_D": 0.01, "symmetry_number": 6}, "H2O2": {"spin": "singlet", "reacting_bonds": ["H–O 0.97 Å, order 0.98"], "dipole_D": 1.85, "symmetry_number": 2}, "Nb(OOH)F4": {"spin": "singlet", "reacting_bonds": ["Nb–O 1.97 Å, order 0.86; summed over that group's 2 donor atoms, 1.23"], "charges_e": ["Nb +1.07"], "dipole_D": 3.08, "symmetry_number": 1}, "HF": {"spin": "singlet", "reacting_bonds": ["H–F 0.93 Å, order 0.97"], "dipole_D": 1.9, "symmetry_number": 1}}, "reaction_enthalpy_at_298_K_kJ_mol": {"ωB97M-V": 11.0, "PW6B95-D3(BJ)": 6.4, "PBE0-D3(BJ)": 9.0, "r²SCAN-D4": 3.7, "CCSD(T)": 0.2, "range": "10.8 kJ/mol, of values near zero", "signs": "too near zero to tell"}, "of_which_zero_point_kJ_mol": -2.7, "reaction_entropy_at_298_K_J_mol_K": -20.6, "ωB97M-V_reaction_free_energy_at_1_bar_kJ_mol": {"100 °C": 18.7, "200 °C": 20.5, "300 °C": 22.2, "400 °C": 23.8}, "paths": [{"whole_spin": "singlet", "tries": 224, "path": "The lowest found. A lower one may exist.", "stages": [{"saddle_between": "the reactants' complex and the products' complex, by descents in DFT", "imaginary_mode_cm-1": "452i", "enthalpy_over_the_free_reactants_at_298_K_kJ_mol": {"ωB97M-V": 18.4, "PW6B95-D3(BJ)": 23.2, "PBE0-D3(BJ)": 19.2, "r²SCAN-D4": 6.0, "CCSD(T)": 15.2, "range": "17.2 kJ/mol, 105% of their mean size", "signs": "agree"}, "of_which_zero_point_kJ_mol": -3.1, "entropy_at_298_K_J_mol_K": -155.8, "parting": ["Nb–F 2.20 Å, order 0.41", "H–O 1.31 Å, order 0.35"], "forming": ["Nb–O 2.09 Å, order 0.61; summed over that group's 2 donor atoms, 0.66", "H–F 1.09 Å, order 0.58"], "charge_on_the_first_reactants_atoms_e": -0.02, "structure_Å": "Nb 0.00 0.00 0.00; F 0.05 1.69 0.77; F 0.95 -0.81 1.35; F 1.98 0.53 -0.80; F 0.14 -1.45 -1.15; F -1.77 -0.28 0.38; O -0.51 2.32 -1.79; H -1.03 2.31 -2.60; O 0.04 1.00 -1.84; H 1.32 0.97 -1.55"}], "lowest_complexes_found": [{"what": "the reactants' complex", "enthalpy_over_the_free_reactants_at_298_K_kJ_mol": {"ωB97M-V": -72.4, "PW6B95-D3(BJ)": -66.4, "PBE0-D3(BJ)": -64.6, "r²SCAN-D4": -72.9, "range": "8.3 kJ/mol, 12% of their mean size", "signs": "agree"}, "entropy_at_298_K_J_mol_K": -150.3, "parting": ["Nb–F 1.90 Å, order 0.83", "H–O 0.98 Å, order 0.94"], "forming": ["Nb–O 2.33 Å, order 0.31; summed over that group's 2 donor atoms, 0.34", "H–F 1.92 Å, order 0.04"], "charge_on_the_first_reactants_atoms_e": -0.16}]}], "rates": {"°C": [100, 200, 300, 400], "log10_rate_constant_cm3_per_molecule_and_s": {"ωB97M-V": [-17.1, -16.4, -15.9, -15.5], "PW6B95-D3(BJ)": [-17.7, -16.9, -16.3, -15.9], "PBE0-D3(BJ)": [-17.2, -16.5, -15.9, -15.5], "r²SCAN-D4": [-15.3, -15.0, -14.7, -14.5], "CCSD(T)": [-16.6, -16.0, -15.6, -15.2], "range": [2.4, 1.9, 1.6, 1.4]}, "ωB97M-V_log10_chance_per_collision": [-7.7, -7.0, -6.6, -6.2], "ωB97M-V_limited_at_300_°C_by": "a saddle", "ωB97M-V_tunnelling_factor_at_the_highest_saddle": [1.2, 1.1, 1.1, 1.1]}, "run_times": ["search over shapes, conformers and spins, with the learned potential OrbMol-v2, 4 runs (2 to 8 atoms): 12 to 27 s each on 4 vCPUs (AMD EPYC).", "ωB97X-D3(BJ) relaxations and vibrations, and single points in four functionals, in PySCF, 2 runs (6 to 8 atoms): 133 to 551 s each on 8 vCPUs (AMD EPYC, Intel Xeon).", "ωB97X-D3(BJ) relaxations and vibrations, and single points in four functionals, in PySCF, 2 runs (2 to 4 atoms): 10 to 23 s each on 4 vCPUs (AMD EPYC).", "search for a reaction's path, with the learned potential OrbMol-v2, 2 runs (10 atoms): 152 to 469 s each on 16 vCPUs (AMD EPYC, Intel Xeon).", "ωB97X-D3(BJ) saddle search and vibrations, and single points in four functionals, in PySCF (10 atoms): 2,211 s on 8 vCPUs (AMD EPYC).", "ωB97X-D3(BJ) relaxation of a complex, its vibrations, and single points in four functionals, in PySCF (10 atoms): 546 s on 8 vCPUs (Intel Xeon).", "CCSD(T) in a triple-zeta basis, and MP2 in that and a quadruple-zeta one, in PySCF, 2 runs (8 to 10 atoms): 838 to 1,716 s each on 16 vCPUs (AMD EPYC).", "CCSD(T) in a triple-zeta basis, and MP2 in that and a quadruple-zeta one, in PySCF (6 atoms): 463 s on 8 vCPUs (AMD EPYC).", "CCSD(T) in a triple-zeta basis, and MP2 in that and a quadruple-zeta one, in PySCF, 2 runs (2 to 4 atoms): 4 to 10 s each on 4 vCPUs (AMD EPYC)."]}